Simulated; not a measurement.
{"series": "Thermal ALD from Ru(Me-amd)2(CO)2 and O3", "what_changes": "the film or its face", "about": "These values are gathered from the members' own records, and the series may have further members that aren't given here. A pair of members is compared in the methods that have both. The methods disagree on it if two put it in opposite orders, each by more than any stated margin, and it's otherwise too close to tell if one is within that margin. Signs are counted likewise. A percentage is null where the mean size is within the margin. Agreement between methods doesn't show that they're right.", "quantities": [{"quantity": "the lowest temperature at which the film grows, limited or not, in K", "methods_and_checks": ["Our own mean-field simulations of thermal ALD on one face of the film, every 25 °C from 50 to 650 °C, with rate constants from plane-wave DFT: rev-vdW-DF2's structures and vibrations, and each functional's single points. Doses are 10 Pa of the precursor for 2 s and 100 Pa of each co-reactant for 10 s. optB88-vdW is close kin to rev-vdW-DF2, and RPBE has no dispersion, which can give a molecule a false barrier to landing. The model has only the film's own surface and buries free carbon only where a quantity says so, so it can miss the decomposition that ends a real window. It assumes that by-products never return, so that an uphill cycle can run, that a dose of Si or B limits itself, and that just one layer of a compound film can react in a cycle, and mixes freely. It also assumes that H and a co-reactant's own species don't crowd the precursor's, though in DFT's layers they do. Many windows rest on that, so a note gives rev-vdW-DF2's value with shared crowding where it differs. Each cycle has its own list of steps, whose choice can change a carbon-bearing precursor's growth hundreds of times, and decide whether there is any. A full layer can jam, since a step's products need their whole size in it, which can give a false lack of growth. Growth can be very sensitive to those sizes: making one residue 7% smaller cut one cycle's a hundredfold, and giving fragments that differ only in H their own sizes, in place of one, moved some onsets by over 200 K, in several functionals alike. Growth counts as the film's where it's near its composition, the precursor doesn't go on depositing with its residues, and no one foreign solid stays favoured, with over one atom a nm² of its foreign elements on the face, through all the doses (in unlimited growth, the precursor's) of the last cycle, or of most of the last ones where they swing. One usually is after some dose, so a real film may be impure. Growth doesn't count as self-limited where a longer dose of the precursor, or of a co-reactant with Al or Zn, was found to raise the deposit steeply, to several layers. All four functionals put every checked deposition from a halide, a carbonyl or RuO4 too far uphill, by about half of its enthalpy's mean size, so a lack of growth, or etching, may be false even where they agree. This model missed our pass mark against published processes (70% of each outcome right, and temperatures within 50 K, better than guessing their median and 75% in order). So did an earlier version, whose cases guided its changes. It ran at its own doses, on flat faces, and is fitted to no case, but wasn't built blind to any. Growth counted, self-limited or not, at any temperature that the paper tried, unless one foreign solid stayed favoured. The figures are rev-vdW-DF2's. Its new cases are too few for a pass. Of 6 processes that grew the metal, it grew it in 3, but all of those are just old cases with one more dose. In 6 that grew an oxide or a nitride, it grew no metal, but nothing else either. For 7 precursors, its temperatures of decomposition were a mean 219 K from the published ones (42% of the absolute temperature; +162 K with its sign), or 120 K (23%; +40 K) if their carbon can become graphite, against 85 K for guessing their median. Many of the published ones are only upper bounds, and one is disputed. On the old cases, which are no test of the changes, it grew the metal in 19 of the 24 that did (RPBE in 4, and rev-vdW-DF2 in 2 if every adsorbate crowds every other), and wrongly in 3 of the 11 that didn't. It was off by 78 K (16%; +58 K) in 18 lowest reported temperatures of growth, against 47 K for guessing, and by 267 K (50%; +255 K) in 8 of decomposition, or 126 K (24%; +37 K) with graphite, against 86 K. Temperatures outside 50 to 650 °C count as those ends, and without graphite 9 of the 15 precursors didn't decompose below 650 °C. Most of the processes that grew the metal burn the ligands of Ru, Rh or Ir, and none confirms the model's growth from a chloride, or of a silicide or an aluminide. The model also missed our pass mark on published processes for Co, Cu, Ni, Pt, W and four nitrides, with no silicide or aluminide among them. They were listed beforehand, but the model was then changed after runs on closely related cycles, and a few weren't calculated. In rev-vdW-DF2 it grew the metal in 13 of 15 that did (7 if every adsorbate crowds every other, and 4 in RPBE), though two of those were only a Cu precursor's own decomposition. The count stayed at 13 until more of nitrogen's steps were added, which made it 14, but that came after these results had been seen, so the gain is no test. It grew the metal in just 2 of 12 more that had been set aside as poorer tests. It grew a conducting nitride in 2 of 10 that did, and only from 450 °C. Of 28 that gave an oxide, another nitride or nothing, it wrongly grew the conductor in 11 (4 with that crowding), and nothing in 14. With O₂ or O₃ as the only co-reactant, all 12 processes of Co, Cu, Ni and W really gave oxides, but it gave the metal in 7. It was off by a mean 122 K (23% of the absolute temperature; +89 K with its sign) in 11 lowest reported temperatures of growth, most of all on the nitrides, against 79 K for guessing their median. In 11 temperatures of decomposition, many only bounds and none on Cu or Ni, it was off by 264 K (51%; +264 K), or 135 K (26%; +84 K) with graphite, against 66 K. Those figures count as 650 °C the 2 that didn't grow below that, and the 7 that didn't decompose (1 with graphite)."], "members": [{"member": "Ru(0001)", "note": "None up to 923 K in RPBE. With shared crowding, none. The cycles already deposit from 473 K in rev-vdW-DF2 (solid RuO2), 448 K in r²SCAN+rVV10 (solid C) and 448 K in optB88-vdW (solid C), and only the favouring of that solid keeps this from counting. How much of it would form wasn't calculated. At 325 °C rev-vdW-DF2 favours solid C after Ru(Me-amd)2(CO)2, by 1.00 eV an atom; and RuO2 after O3, by 0.78 eV an atom. The model keeps such atoms on top, for another dose to remove, so a real film may be less pure, or that solid. As the precursor lands, a ligand already lets go of much of its hold on the metal, so its binding includes that, and its first barriers aren't those of the whole molecule. Whether a search finds such a form is partly chance, and can make similar precursors' binding differ by over 2 eV. The precursor's carbon has no sink in the model's main runs, so any that stays shuts the face, and limits the growth by assumption. A lack of deposition by the precursor alone, or a window's upper end, is therefore no sign that it's stable. In the other limit, if its carbon can also become graphite with no barrier, which may be too easy, the precursor alone first goes on depositing at 175 °C in rev-vdW-DF2. Only bare C atoms and chains become graphite, so any other fragments can jam the face, and delay that by over 100 K. Up to 400 °C the film is etched as RuO4 in only some functionals (350 to 400 °C in RPBE), so that may be their error.", "rev-vdW-DF2": 498.0, "r²SCAN+rVV10": 523.0, "optB88-vdW": 498.0}, {"member": "Ru(10-11)", "note": "None up to 923 K in RPBE. With shared crowding, none. At 325 °C rev-vdW-DF2 favours solid C after Ru(Me-amd)2(CO)2, by 0.78 eV an atom; and RuO2 after O3, by 0.69 eV an atom. The model keeps such atoms on top, for another dose to remove, so a real film may be less pure, or that solid. As the precursor lands, a ligand already lets go of much of its hold on the metal, so its binding includes that, and its first barriers aren't those of the whole molecule. Whether a search finds such a form is partly chance, and can make similar precursors' binding differ by over 2 eV. The precursor's carbon has no sink in the model's main runs, so any that stays shuts the face, and limits the growth by assumption. A lack of deposition by the precursor alone, or a window's upper end, is therefore no sign that it's stable. In the other limit, if its carbon can also become graphite with no barrier, which may be too easy, the precursor alone first goes on depositing at 125 °C in rev-vdW-DF2. Only bare C atoms and chains become graphite, so any other fragments can jam the face, and delay that by over 100 K. RuO3 leaves as fast as its vapour pressure in the model allows at 650 °C in r²SCAN+rVV10. That rate is an upper bound, and the pressure can be several powers of ten off, so any etching, onset or end of growth there is unsure. Up to 400 °C the film is etched as RuO4 in only some functionals (375 to 400 °C in RPBE), so that may be their error. Near or below the simulated amounts of O*, DFT's layers rebuild the face or react, so their saturation is unsure, and a real face may go on reacting.", "rev-vdW-DF2": 498.0, "r²SCAN+rVV10": 548.0, "optB88-vdW": 498.0}, {"member": "Ru(10-15)", "note": "With shared crowding, none. The cycles already deposit from 373 K in optB88-vdW (solid C), and only the favouring of that solid keeps this from counting. How much of it would form wasn't calculated. At 325 °C rev-vdW-DF2 favours solid RuO2 after O3, by 0.66 eV an atom. The model keeps such atoms on top, for another dose to remove, so a real film may be less pure, or that solid. In the model all sites are alike, and each fragment and top has the best place that was found, so on this face every site can act as the step's edge, and the terraces have no paths of their own. As the precursor lands, a ligand already lets go of much of its hold on the metal, so its binding includes that, and its first barriers aren't those of the whole molecule. Whether a search finds such a form is partly chance, and can make similar precursors' binding differ by over 2 eV. The precursor's carbon has no sink in the model's main runs, so any that stays shuts the face, and limits the growth by assumption. A lack of deposition by the precursor alone, or a window's upper end, is therefore no sign that it's stable. In the other limit, if its carbon can also become graphite with no barrier, which may be too easy, the precursor alone first goes on depositing at 125 °C in rev-vdW-DF2. Only bare C atoms and chains become graphite, so any other fragments can jam the face, and delay that by over 100 K. RuO2 or RuO3 leaves as fast as its vapour pressure in the model allows at 550 to 650 °C in rev-vdW-DF2; 600 to 650 °C in r²SCAN+rVV10; 525 to 650 °C in optB88-vdW; 400 to 600 °C in RPBE. That rate is an upper bound, and the pressure can be several powers of ten off, so any etching, onset or end of growth there is unsure. Growth counts as self-limited at 125 and 250 to 525 °C in optB88-vdW, though it's unlimited at a lower temperature. Only thresholds tell the two apart, so it may still rise in step with the dose. At 125 °C in optB88-vdW the cycles don't settle, but swing, and their mean is given. Such swings need the model's uniform layer, and may not be real. Up to 400 °C the film is etched as RuO4 in only some functionals (300 to 400 °C in RPBE), so that may be their error. Near or below the simulated amounts of O*, DFT's layers rebuild the face or react, so their saturation is unsure, and a real face may go on reacting.", "rev-vdW-DF2": 498.0, "r²SCAN+rVV10": 498.0, "optB88-vdW": 523.0, "RPBE": 473.0}], "agreement": {"margin": 25.0, "all methods but RPBE": {"on_each_member's_sign": {"agree": 3, "disagree": 0}, "on_each_pair's_order": {"agree": 0, "disagree": 0, "too_close_to_tell": 3}}, "all methods": {"on_each_member's_sign": {"agree": 3, "disagree": 0}, "on_each_pair's_order": {"agree": 0, "disagree": 0, "too_close_to_tell": 3}}, "r²SCAN+rVV10 against rev-vdW-DF2": {"on_each_member's_sign": {"agree": 3, "disagree": 0}, "on_each_pair's_order": {"agree": 0, "disagree": 0, "too_close_to_tell": 3}, "mean_difference": 25.0, "mean_absolute_difference_as_percent_of_the_mean_size": 5.0, "mean_absolute_difference_in_changes_between_members_as_percent_of_their_mean_size": null}, "optB88-vdW against rev-vdW-DF2": {"on_each_member's_sign": {"agree": 3, "disagree": 0}, "on_each_pair's_order": {"agree": 0, "disagree": 0, "too_close_to_tell": 3}, "mean_difference": 8.33, "mean_absolute_difference_as_percent_of_the_mean_size": 1.7, "mean_absolute_difference_in_changes_between_members_as_percent_of_their_mean_size": null}}}, {"quantity": "the lowest temperature at which one dose of the precursor by itself leaves a C atom a nm² in broken ligands, in K", "methods_and_checks": ["Our own mean-field simulations of thermal ALD on one face of the film, every 25 °C from 50 to 650 °C, with rate constants from plane-wave DFT: rev-vdW-DF2's structures and vibrations, and each functional's single points. Doses are 10 Pa of the precursor for 2 s and 100 Pa of each co-reactant for 10 s. optB88-vdW is close kin to rev-vdW-DF2, and RPBE has no dispersion, which can give a molecule a false barrier to landing. The model has only the film's own surface and buries free carbon only where a quantity says so, so it can miss the decomposition that ends a real window. It assumes that by-products never return, so that an uphill cycle can run, that a dose of Si or B limits itself, and that just one layer of a compound film can react in a cycle, and mixes freely. It also assumes that H and a co-reactant's own species don't crowd the precursor's, though in DFT's layers they do. Many windows rest on that, so a note gives rev-vdW-DF2's value with shared crowding where it differs. Each cycle has its own list of steps, whose choice can change a carbon-bearing precursor's growth hundreds of times, and decide whether there is any. A full layer can jam, since a step's products need their whole size in it, which can give a false lack of growth. Growth can be very sensitive to those sizes: making one residue 7% smaller cut one cycle's a hundredfold, and giving fragments that differ only in H their own sizes, in place of one, moved some onsets by over 200 K, in several functionals alike. Growth counts as the film's where it's near its composition, the precursor doesn't go on depositing with its residues, and no one foreign solid stays favoured, with over one atom a nm² of its foreign elements on the face, through all the doses (in unlimited growth, the precursor's) of the last cycle, or of most of the last ones where they swing. One usually is after some dose, so a real film may be impure. Growth doesn't count as self-limited where a longer dose of the precursor, or of a co-reactant with Al or Zn, was found to raise the deposit steeply, to several layers. All four functionals put every checked deposition from a halide, a carbonyl or RuO4 too far uphill, by about half of its enthalpy's mean size, so a lack of growth, or etching, may be false even where they agree. This model missed our pass mark against published processes (70% of each outcome right, and temperatures within 50 K, better than guessing their median and 75% in order). So did an earlier version, whose cases guided its changes. It ran at its own doses, on flat faces, and is fitted to no case, but wasn't built blind to any. Growth counted, self-limited or not, at any temperature that the paper tried, unless one foreign solid stayed favoured. The figures are rev-vdW-DF2's. Its new cases are too few for a pass. Of 6 processes that grew the metal, it grew it in 3, but all of those are just old cases with one more dose. In 6 that grew an oxide or a nitride, it grew no metal, but nothing else either. For 7 precursors, its temperatures of decomposition were a mean 219 K from the published ones (42% of the absolute temperature; +162 K with its sign), or 120 K (23%; +40 K) if their carbon can become graphite, against 85 K for guessing their median. Many of the published ones are only upper bounds, and one is disputed. On the old cases, which are no test of the changes, it grew the metal in 19 of the 24 that did (RPBE in 4, and rev-vdW-DF2 in 2 if every adsorbate crowds every other), and wrongly in 3 of the 11 that didn't. It was off by 78 K (16%; +58 K) in 18 lowest reported temperatures of growth, against 47 K for guessing, and by 267 K (50%; +255 K) in 8 of decomposition, or 126 K (24%; +37 K) with graphite, against 86 K. Temperatures outside 50 to 650 °C count as those ends, and without graphite 9 of the 15 precursors didn't decompose below 650 °C. Most of the processes that grew the metal burn the ligands of Ru, Rh or Ir, and none confirms the model's growth from a chloride, or of a silicide or an aluminide. The model also missed our pass mark on published processes for Co, Cu, Ni, Pt, W and four nitrides, with no silicide or aluminide among them. They were listed beforehand, but the model was then changed after runs on closely related cycles, and a few weren't calculated. In rev-vdW-DF2 it grew the metal in 13 of 15 that did (7 if every adsorbate crowds every other, and 4 in RPBE), though two of those were only a Cu precursor's own decomposition. The count stayed at 13 until more of nitrogen's steps were added, which made it 14, but that came after these results had been seen, so the gain is no test. It grew the metal in just 2 of 12 more that had been set aside as poorer tests. It grew a conducting nitride in 2 of 10 that did, and only from 450 °C. Of 28 that gave an oxide, another nitride or nothing, it wrongly grew the conductor in 11 (4 with that crowding), and nothing in 14. With O₂ or O₃ as the only co-reactant, all 12 processes of Co, Cu, Ni and W really gave oxides, but it gave the metal in 7. It was off by a mean 122 K (23% of the absolute temperature; +89 K with its sign) in 11 lowest reported temperatures of growth, most of all on the nitrides, against 79 K for guessing their median. In 11 temperatures of decomposition, many only bounds and none on Cu or Ni, it was off by 264 K (51%; +264 K), or 135 K (26%; +84 K) with graphite, against 66 K. Those figures count as 650 °C the 2 that didn't grow below that, and the 7 that didn't decompose (1 with graphite)."], "members": [{"member": "Ru(0001)", "note": "Perhaps lower in rev-vdW-DF2, r²SCAN+rVV10, optB88-vdW and RPBE. As the precursor lands, a ligand already lets go of much of its hold on the metal, so its binding includes that, and its first barriers aren't those of the whole molecule. Whether a search finds such a form is partly chance, and can make similar precursors' binding differ by over 2 eV. The precursor's carbon has no sink in the model's main runs, so any that stays shuts the face, and limits the growth by assumption. A lack of deposition by the precursor alone, or a window's upper end, is therefore no sign that it's stable. In the other limit, if its carbon can also become graphite with no barrier, which may be too easy, the precursor alone first goes on depositing at 175 °C in rev-vdW-DF2. Only bare C atoms and chains become graphite, so any other fragments can jam the face, and delay that by over 100 K.", "rev-vdW-DF2": 323.0, "r²SCAN+rVV10": 323.0, "optB88-vdW": 323.0, "RPBE": 323.0}, {"member": "Ru(10-11)", "note": "Perhaps lower in rev-vdW-DF2, r²SCAN+rVV10, optB88-vdW and RPBE. As the precursor lands, a ligand already lets go of much of its hold on the metal, so its binding includes that, and its first barriers aren't those of the whole molecule. Whether a search finds such a form is partly chance, and can make similar precursors' binding differ by over 2 eV. The precursor's carbon has no sink in the model's main runs, so any that stays shuts the face, and limits the growth by assumption. A lack of deposition by the precursor alone, or a window's upper end, is therefore no sign that it's stable. In the other limit, if its carbon can also become graphite with no barrier, which may be too easy, the precursor alone first goes on depositing at 125 °C in rev-vdW-DF2. Only bare C atoms and chains become graphite, so any other fragments can jam the face, and delay that by over 100 K. Near or below the simulated amounts of O*, DFT's layers rebuild the face or react, so their saturation is unsure, and a real face may go on reacting.", "rev-vdW-DF2": 323.0, "r²SCAN+rVV10": 323.0, "optB88-vdW": 323.0, "RPBE": 323.0}, {"member": "Ru(10-15)", "note": "Perhaps lower in rev-vdW-DF2, r²SCAN+rVV10, optB88-vdW and RPBE. In the model all sites are alike, and each fragment and top has the best place that was found, so on this face every site can act as the step's edge, and the terraces have no paths of their own. As the precursor lands, a ligand already lets go of much of its hold on the metal, so its binding includes that, and its first barriers aren't those of the whole molecule. Whether a search finds such a form is partly chance, and can make similar precursors' binding differ by over 2 eV. The precursor's carbon has no sink in the model's main runs, so any that stays shuts the face, and limits the growth by assumption. A lack of deposition by the precursor alone, or a window's upper end, is therefore no sign that it's stable. In the other limit, if its carbon can also become graphite with no barrier, which may be too easy, the precursor alone first goes on depositing at 125 °C in rev-vdW-DF2. Only bare C atoms and chains become graphite, so any other fragments can jam the face, and delay that by over 100 K. Near or below the simulated amounts of O*, DFT's layers rebuild the face or react, so their saturation is unsure, and a real face may go on reacting.", "rev-vdW-DF2": 323.0, "r²SCAN+rVV10": 323.0, "optB88-vdW": 323.0, "RPBE": 323.0}], "agreement": {"margin": 25.0, "all methods but RPBE": {"on_each_member's_sign": {"agree": 3, "disagree": 0}, "on_each_pair's_order": {"agree": 0, "disagree": 0, "too_close_to_tell": 3}}, "all methods": {"on_each_member's_sign": {"agree": 3, "disagree": 0}, "on_each_pair's_order": {"agree": 0, "disagree": 0, "too_close_to_tell": 3}}, "r²SCAN+rVV10 against rev-vdW-DF2": {"on_each_member's_sign": {"agree": 3, "disagree": 0}, "on_each_pair's_order": {"agree": 0, "disagree": 0, "too_close_to_tell": 3}, "mean_difference": 0.0, "mean_absolute_difference_as_percent_of_the_mean_size": 0.0, "mean_absolute_difference_in_changes_between_members_as_percent_of_their_mean_size": null}, "optB88-vdW against rev-vdW-DF2": {"on_each_member's_sign": {"agree": 3, "disagree": 0}, "on_each_pair's_order": {"agree": 0, "disagree": 0, "too_close_to_tell": 3}, "mean_difference": 0.0, "mean_absolute_difference_as_percent_of_the_mean_size": 0.0, "mean_absolute_difference_in_changes_between_members_as_percent_of_their_mean_size": null}, "RPBE against rev-vdW-DF2": {"on_each_member's_sign": {"agree": 3, "disagree": 0}, "on_each_pair's_order": {"agree": 0, "disagree": 0, "too_close_to_tell": 3}, "mean_difference": 0.0, "mean_absolute_difference_as_percent_of_the_mean_size": 0.0, "mean_absolute_difference_in_changes_between_members_as_percent_of_their_mean_size": null}}}, {"quantity": "the lowest temperature at which the precursor by itself goes on depositing if its carbon can also become graphite with no barrier, in K", "methods_and_checks": ["Our own mean-field simulations of thermal ALD on one face of the film, every 25 °C from 50 to 650 °C, with rate constants from plane-wave DFT: rev-vdW-DF2's structures and vibrations, and each functional's single points. Doses are 10 Pa of the precursor for 2 s and 100 Pa of each co-reactant for 10 s. optB88-vdW is close kin to rev-vdW-DF2, and RPBE has no dispersion, which can give a molecule a false barrier to landing. The model has only the film's own surface and buries free carbon only where a quantity says so, so it can miss the decomposition that ends a real window. It assumes that by-products never return, so that an uphill cycle can run, that a dose of Si or B limits itself, and that just one layer of a compound film can react in a cycle, and mixes freely. It also assumes that H and a co-reactant's own species don't crowd the precursor's, though in DFT's layers they do. Many windows rest on that, so a note gives rev-vdW-DF2's value with shared crowding where it differs. Each cycle has its own list of steps, whose choice can change a carbon-bearing precursor's growth hundreds of times, and decide whether there is any. A full layer can jam, since a step's products need their whole size in it, which can give a false lack of growth. Growth can be very sensitive to those sizes: making one residue 7% smaller cut one cycle's a hundredfold, and giving fragments that differ only in H their own sizes, in place of one, moved some onsets by over 200 K, in several functionals alike. Growth counts as the film's where it's near its composition, the precursor doesn't go on depositing with its residues, and no one foreign solid stays favoured, with over one atom a nm² of its foreign elements on the face, through all the doses (in unlimited growth, the precursor's) of the last cycle, or of most of the last ones where they swing. One usually is after some dose, so a real film may be impure. Growth doesn't count as self-limited where a longer dose of the precursor, or of a co-reactant with Al or Zn, was found to raise the deposit steeply, to several layers. All four functionals put every checked deposition from a halide, a carbonyl or RuO4 too far uphill, by about half of its enthalpy's mean size, so a lack of growth, or etching, may be false even where they agree. This model missed our pass mark against published processes (70% of each outcome right, and temperatures within 50 K, better than guessing their median and 75% in order). So did an earlier version, whose cases guided its changes. It ran at its own doses, on flat faces, and is fitted to no case, but wasn't built blind to any. Growth counted, self-limited or not, at any temperature that the paper tried, unless one foreign solid stayed favoured. The figures are rev-vdW-DF2's. Its new cases are too few for a pass. Of 6 processes that grew the metal, it grew it in 3, but all of those are just old cases with one more dose. In 6 that grew an oxide or a nitride, it grew no metal, but nothing else either. For 7 precursors, its temperatures of decomposition were a mean 219 K from the published ones (42% of the absolute temperature; +162 K with its sign), or 120 K (23%; +40 K) if their carbon can become graphite, against 85 K for guessing their median. Many of the published ones are only upper bounds, and one is disputed. On the old cases, which are no test of the changes, it grew the metal in 19 of the 24 that did (RPBE in 4, and rev-vdW-DF2 in 2 if every adsorbate crowds every other), and wrongly in 3 of the 11 that didn't. It was off by 78 K (16%; +58 K) in 18 lowest reported temperatures of growth, against 47 K for guessing, and by 267 K (50%; +255 K) in 8 of decomposition, or 126 K (24%; +37 K) with graphite, against 86 K. Temperatures outside 50 to 650 °C count as those ends, and without graphite 9 of the 15 precursors didn't decompose below 650 °C. Most of the processes that grew the metal burn the ligands of Ru, Rh or Ir, and none confirms the model's growth from a chloride, or of a silicide or an aluminide. The model also missed our pass mark on published processes for Co, Cu, Ni, Pt, W and four nitrides, with no silicide or aluminide among them. They were listed beforehand, but the model was then changed after runs on closely related cycles, and a few weren't calculated. In rev-vdW-DF2 it grew the metal in 13 of 15 that did (7 if every adsorbate crowds every other, and 4 in RPBE), though two of those were only a Cu precursor's own decomposition. The count stayed at 13 until more of nitrogen's steps were added, which made it 14, but that came after these results had been seen, so the gain is no test. It grew the metal in just 2 of 12 more that had been set aside as poorer tests. It grew a conducting nitride in 2 of 10 that did, and only from 450 °C. Of 28 that gave an oxide, another nitride or nothing, it wrongly grew the conductor in 11 (4 with that crowding), and nothing in 14. With O₂ or O₃ as the only co-reactant, all 12 processes of Co, Cu, Ni and W really gave oxides, but it gave the metal in 7. It was off by a mean 122 K (23% of the absolute temperature; +89 K with its sign) in 11 lowest reported temperatures of growth, most of all on the nitrides, against 79 K for guessing their median. In 11 temperatures of decomposition, many only bounds and none on Cu or Ni, it was off by 264 K (51%; +264 K), or 135 K (26%; +84 K) with graphite, against 66 K. Those figures count as 650 °C the 2 that didn't grow below that, and the 7 that didn't decompose (1 with graphite)."], "members": [{"member": "Ru(0001)", "note": "No temperature can be given in RPBE. As the precursor lands, a ligand already lets go of much of its hold on the metal, so its binding includes that, and its first barriers aren't those of the whole molecule. Whether a search finds such a form is partly chance, and can make similar precursors' binding differ by over 2 eV. The precursor's carbon has no sink in the model's main runs, so any that stays shuts the face, and limits the growth by assumption. A lack of deposition by the precursor alone, or a window's upper end, is therefore no sign that it's stable. In the other limit, if its carbon can also become graphite with no barrier, which may be too easy, the precursor alone first goes on depositing at 175 °C in rev-vdW-DF2. Only bare C atoms and chains become graphite, so any other fragments can jam the face, and delay that by over 100 K.", "rev-vdW-DF2": 448.0, "r²SCAN+rVV10": 473.0, "optB88-vdW": 448.0}, {"member": "Ru(10-11)", "note": "No temperature can be given in RPBE. With shared crowding, 423 K. As the precursor lands, a ligand already lets go of much of its hold on the metal, so its binding includes that, and its first barriers aren't those of the whole molecule. Whether a search finds such a form is partly chance, and can make similar precursors' binding differ by over 2 eV. The precursor's carbon has no sink in the model's main runs, so any that stays shuts the face, and limits the growth by assumption. A lack of deposition by the precursor alone, or a window's upper end, is therefore no sign that it's stable. In the other limit, if its carbon can also become graphite with no barrier, which may be too easy, the precursor alone first goes on depositing at 125 °C in rev-vdW-DF2. Only bare C atoms and chains become graphite, so any other fragments can jam the face, and delay that by over 100 K. Near or below the simulated amounts of O*, DFT's layers rebuild the face or react, so their saturation is unsure, and a real face may go on reacting.", "rev-vdW-DF2": 398.0, "r²SCAN+rVV10": 448.0, "optB88-vdW": 398.0}, {"member": "Ru(10-15)", "note": "With shared crowding, 348 K. In the model all sites are alike, and each fragment and top has the best place that was found, so on this face every site can act as the step's edge, and the terraces have no paths of their own. As the precursor lands, a ligand already lets go of much of its hold on the metal, so its binding includes that, and its first barriers aren't those of the whole molecule. Whether a search finds such a form is partly chance, and can make similar precursors' binding differ by over 2 eV. The precursor's carbon has no sink in the model's main runs, so any that stays shuts the face, and limits the growth by assumption. A lack of deposition by the precursor alone, or a window's upper end, is therefore no sign that it's stable. In the other limit, if its carbon can also become graphite with no barrier, which may be too easy, the precursor alone first goes on depositing at 125 °C in rev-vdW-DF2. Only bare C atoms and chains become graphite, so any other fragments can jam the face, and delay that by over 100 K. Near or below the simulated amounts of O*, DFT's layers rebuild the face or react, so their saturation is unsure, and a real face may go on reacting.", "rev-vdW-DF2": 398.0, "r²SCAN+rVV10": 423.0, "optB88-vdW": 448.0, "RPBE": 398.0}], "agreement": {"margin": 25.0, "all methods but RPBE": {"on_each_member's_sign": {"agree": 3, "disagree": 0}, "on_each_pair's_order": {"agree": 0, "disagree": 0, "too_close_to_tell": 3}}, "all methods": {"on_each_member's_sign": {"agree": 3, "disagree": 0}, "on_each_pair's_order": {"agree": 0, "disagree": 0, "too_close_to_tell": 3}}, "r²SCAN+rVV10 against rev-vdW-DF2": {"on_each_member's_sign": {"agree": 3, "disagree": 0}, "on_each_pair's_order": {"agree": 1, "disagree": 0, "too_close_to_tell": 2}, "mean_difference": 33.3, "mean_absolute_difference_as_percent_of_the_mean_size": 8.0, "mean_absolute_difference_in_changes_between_members_as_percent_of_their_mean_size": 50.0}, "optB88-vdW against rev-vdW-DF2": {"on_each_member's_sign": {"agree": 3, "disagree": 0}, "on_each_pair's_order": {"agree": 1, "disagree": 0, "too_close_to_tell": 2}, "mean_difference": 16.7, "mean_absolute_difference_as_percent_of_the_mean_size": 4.0, "mean_absolute_difference_in_changes_between_members_as_percent_of_their_mean_size": 100.0}}}, {"quantity": "the width of the film's window of self-limited growth up to 400 °C, in K (25 for each temperature in it)", "methods_and_checks": ["Our own mean-field simulations of thermal ALD on one face of the film, every 25 °C from 50 to 650 °C, with rate constants from plane-wave DFT: rev-vdW-DF2's structures and vibrations, and each functional's single points. Doses are 10 Pa of the precursor for 2 s and 100 Pa of each co-reactant for 10 s. optB88-vdW is close kin to rev-vdW-DF2, and RPBE has no dispersion, which can give a molecule a false barrier to landing. The model has only the film's own surface and buries free carbon only where a quantity says so, so it can miss the decomposition that ends a real window. It assumes that by-products never return, so that an uphill cycle can run, that a dose of Si or B limits itself, and that just one layer of a compound film can react in a cycle, and mixes freely. It also assumes that H and a co-reactant's own species don't crowd the precursor's, though in DFT's layers they do. Many windows rest on that, so a note gives rev-vdW-DF2's value with shared crowding where it differs. Each cycle has its own list of steps, whose choice can change a carbon-bearing precursor's growth hundreds of times, and decide whether there is any. A full layer can jam, since a step's products need their whole size in it, which can give a false lack of growth. Growth can be very sensitive to those sizes: making one residue 7% smaller cut one cycle's a hundredfold, and giving fragments that differ only in H their own sizes, in place of one, moved some onsets by over 200 K, in several functionals alike. Growth counts as the film's where it's near its composition, the precursor doesn't go on depositing with its residues, and no one foreign solid stays favoured, with over one atom a nm² of its foreign elements on the face, through all the doses (in unlimited growth, the precursor's) of the last cycle, or of most of the last ones where they swing. One usually is after some dose, so a real film may be impure. Growth doesn't count as self-limited where a longer dose of the precursor, or of a co-reactant with Al or Zn, was found to raise the deposit steeply, to several layers. All four functionals put every checked deposition from a halide, a carbonyl or RuO4 too far uphill, by about half of its enthalpy's mean size, so a lack of growth, or etching, may be false even where they agree. This model missed our pass mark against published processes (70% of each outcome right, and temperatures within 50 K, better than guessing their median and 75% in order). So did an earlier version, whose cases guided its changes. It ran at its own doses, on flat faces, and is fitted to no case, but wasn't built blind to any. Growth counted, self-limited or not, at any temperature that the paper tried, unless one foreign solid stayed favoured. The figures are rev-vdW-DF2's. Its new cases are too few for a pass. Of 6 processes that grew the metal, it grew it in 3, but all of those are just old cases with one more dose. In 6 that grew an oxide or a nitride, it grew no metal, but nothing else either. For 7 precursors, its temperatures of decomposition were a mean 219 K from the published ones (42% of the absolute temperature; +162 K with its sign), or 120 K (23%; +40 K) if their carbon can become graphite, against 85 K for guessing their median. Many of the published ones are only upper bounds, and one is disputed. On the old cases, which are no test of the changes, it grew the metal in 19 of the 24 that did (RPBE in 4, and rev-vdW-DF2 in 2 if every adsorbate crowds every other), and wrongly in 3 of the 11 that didn't. It was off by 78 K (16%; +58 K) in 18 lowest reported temperatures of growth, against 47 K for guessing, and by 267 K (50%; +255 K) in 8 of decomposition, or 126 K (24%; +37 K) with graphite, against 86 K. Temperatures outside 50 to 650 °C count as those ends, and without graphite 9 of the 15 precursors didn't decompose below 650 °C. Most of the processes that grew the metal burn the ligands of Ru, Rh or Ir, and none confirms the model's growth from a chloride, or of a silicide or an aluminide. The model also missed our pass mark on published processes for Co, Cu, Ni, Pt, W and four nitrides, with no silicide or aluminide among them. They were listed beforehand, but the model was then changed after runs on closely related cycles, and a few weren't calculated. In rev-vdW-DF2 it grew the metal in 13 of 15 that did (7 if every adsorbate crowds every other, and 4 in RPBE), though two of those were only a Cu precursor's own decomposition. The count stayed at 13 until more of nitrogen's steps were added, which made it 14, but that came after these results had been seen, so the gain is no test. It grew the metal in just 2 of 12 more that had been set aside as poorer tests. It grew a conducting nitride in 2 of 10 that did, and only from 450 °C. Of 28 that gave an oxide, another nitride or nothing, it wrongly grew the conductor in 11 (4 with that crowding), and nothing in 14. With O₂ or O₃ as the only co-reactant, all 12 processes of Co, Cu, Ni and W really gave oxides, but it gave the metal in 7. It was off by a mean 122 K (23% of the absolute temperature; +89 K with its sign) in 11 lowest reported temperatures of growth, most of all on the nitrides, against 79 K for guessing their median. In 11 temperatures of decomposition, many only bounds and none on Cu or Ni, it was off by 264 K (51%; +264 K), or 135 K (26%; +84 K) with graphite, against 66 K. Those figures count as 650 °C the 2 that didn't grow below that, and the 7 that didn't decompose (1 with graphite)."], "members": [{"member": "Ru(0001)", "note": "With shared crowding, 0 K. The precursor's own deposition leaves 0 K of rev-vdW-DF2's window if its carbon can also become graphite with no barrier. At 325 °C rev-vdW-DF2 favours solid C after Ru(Me-amd)2(CO)2, by 1.00 eV an atom; and RuO2 after O3, by 0.78 eV an atom. The model keeps such atoms on top, for another dose to remove, so a real film may be less pure, or that solid. As the precursor lands, a ligand already lets go of much of its hold on the metal, so its binding includes that, and its first barriers aren't those of the whole molecule. Whether a search finds such a form is partly chance, and can make similar precursors' binding differ by over 2 eV. The precursor's carbon has no sink in the model's main runs, so any that stays shuts the face, and limits the growth by assumption. A lack of deposition by the precursor alone, or a window's upper end, is therefore no sign that it's stable. In the other limit, if its carbon can also become graphite with no barrier, which may be too easy, the precursor alone first goes on depositing at 175 °C in rev-vdW-DF2. Only bare C atoms and chains become graphite, so any other fragments can jam the face, and delay that by over 100 K. Up to 400 °C the film is etched as RuO4 in only some functionals (350 to 400 °C in RPBE), so that may be their error.", "rev-vdW-DF2": 200.0, "r²SCAN+rVV10": 175.0, "optB88-vdW": 200.0, "RPBE": 0.0}, {"member": "Ru(10-11)", "note": "With shared crowding, 0 K. The precursor's own deposition leaves 0 K of rev-vdW-DF2's window if its carbon can also become graphite with no barrier. At 325 °C rev-vdW-DF2 favours solid C after Ru(Me-amd)2(CO)2, by 0.78 eV an atom; and RuO2 after O3, by 0.69 eV an atom. The model keeps such atoms on top, for another dose to remove, so a real film may be less pure, or that solid. As the precursor lands, a ligand already lets go of much of its hold on the metal, so its binding includes that, and its first barriers aren't those of the whole molecule. Whether a search finds such a form is partly chance, and can make similar precursors' binding differ by over 2 eV. The precursor's carbon has no sink in the model's main runs, so any that stays shuts the face, and limits the growth by assumption. A lack of deposition by the precursor alone, or a window's upper end, is therefore no sign that it's stable. In the other limit, if its carbon can also become graphite with no barrier, which may be too easy, the precursor alone first goes on depositing at 125 °C in rev-vdW-DF2. Only bare C atoms and chains become graphite, so any other fragments can jam the face, and delay that by over 100 K. RuO3 leaves as fast as its vapour pressure in the model allows at 650 °C in r²SCAN+rVV10. That rate is an upper bound, and the pressure can be several powers of ten off, so any etching, onset or end of growth there is unsure. Up to 400 °C the film is etched as RuO4 in only some functionals (375 to 400 °C in RPBE), so that may be their error. Near or below the simulated amounts of O*, DFT's layers rebuild the face or react, so their saturation is unsure, and a real face may go on reacting.", "rev-vdW-DF2": 200.0, "r²SCAN+rVV10": 150.0, "optB88-vdW": 200.0, "RPBE": 0.0}, {"member": "Ru(10-15)", "note": "With shared crowding, 0 K. The precursor's own deposition leaves 0 K of rev-vdW-DF2's window if its carbon can also become graphite with no barrier. At 325 °C rev-vdW-DF2 favours solid RuO2 after O3, by 0.66 eV an atom. The model keeps such atoms on top, for another dose to remove, so a real film may be less pure, or that solid. In the model all sites are alike, and each fragment and top has the best place that was found, so on this face every site can act as the step's edge, and the terraces have no paths of their own. As the precursor lands, a ligand already lets go of much of its hold on the metal, so its binding includes that, and its first barriers aren't those of the whole molecule. Whether a search finds such a form is partly chance, and can make similar precursors' binding differ by over 2 eV. The precursor's carbon has no sink in the model's main runs, so any that stays shuts the face, and limits the growth by assumption. A lack of deposition by the precursor alone, or a window's upper end, is therefore no sign that it's stable. In the other limit, if its carbon can also become graphite with no barrier, which may be too easy, the precursor alone first goes on depositing at 125 °C in rev-vdW-DF2. Only bare C atoms and chains become graphite, so any other fragments can jam the face, and delay that by over 100 K. RuO2 or RuO3 leaves as fast as its vapour pressure in the model allows at 550 to 650 °C in rev-vdW-DF2; 600 to 650 °C in r²SCAN+rVV10; 525 to 650 °C in optB88-vdW; 400 to 600 °C in RPBE. That rate is an upper bound, and the pressure can be several powers of ten off, so any etching, onset or end of growth there is unsure. Growth counts as self-limited at 125 and 250 to 525 °C in optB88-vdW, though it's unlimited at a lower temperature. Only thresholds tell the two apart, so it may still rise in step with the dose. At 125 °C in optB88-vdW the cycles don't settle, but swing, and their mean is given. Such swings need the model's uniform layer, and may not be real. Up to 400 °C the film is etched as RuO4 in only some functionals (300 to 400 °C in RPBE), so that may be their error. Near or below the simulated amounts of O*, DFT's layers rebuild the face or react, so their saturation is unsure, and a real face may go on reacting.", "rev-vdW-DF2": 200.0, "r²SCAN+rVV10": 200.0, "optB88-vdW": 175.0, "RPBE": 0.0}], "agreement": {"margin": 25.0, "all methods but RPBE": {"on_each_member's_sign": {"agree": 3, "disagree": 0}, "on_each_pair's_order": {"agree": 0, "disagree": 0, "too_close_to_tell": 3}}, "all methods": {"on_each_member's_sign": {"agree": 0, "disagree": 0, "too_close_to_tell": 3}, "on_each_pair's_order": {"agree": 0, "disagree": 0, "too_close_to_tell": 3}}, "r²SCAN+rVV10 against rev-vdW-DF2": {"on_each_member's_sign": {"agree": 3, "disagree": 0}, "on_each_pair's_order": {"agree": 0, "disagree": 0, "too_close_to_tell": 3}, "mean_difference": -25.0, "mean_absolute_difference_as_percent_of_the_mean_size": 12.5, "mean_absolute_difference_in_changes_between_members_as_percent_of_their_mean_size": null}, "optB88-vdW against rev-vdW-DF2": {"on_each_member's_sign": {"agree": 3, "disagree": 0}, "on_each_pair's_order": {"agree": 0, "disagree": 0, "too_close_to_tell": 3}, "mean_difference": -8.33, "mean_absolute_difference_as_percent_of_the_mean_size": 4.2, "mean_absolute_difference_in_changes_between_members_as_percent_of_their_mean_size": null}, "RPBE against rev-vdW-DF2": {"on_each_member's_sign": {"agree": 0, "disagree": 0, "too_close_to_tell": 3}, "on_each_pair's_order": {"agree": 0, "disagree": 0, "too_close_to_tell": 3}, "mean_difference": -200.0, "mean_absolute_difference_as_percent_of_the_mean_size": 100.0, "mean_absolute_difference_in_changes_between_members_as_percent_of_their_mean_size": null}}}]}